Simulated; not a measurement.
{"what": "One F atom of 5 eV hits fluorinated monoclinic HfO₂(-111), with 18.3 F per nm², along the normal, as an ion from a plasma would", "aimed_at": "point 1 of an evenly scattered sequence", "series": "Other records change one of the energy, the projectile, the angle, the aim and the surface.", "method": "Born–Oppenheimer dynamics on r²SCAN forces from plane-wave PAW DFT in VASP, at a cutoff of 400 eV, with the PAW files F_GW_new, Hf_sv_GW and O_GW_new, the Γ point, Gaussian smearing of 0.08 eV and no dipole correction. Our script moved the atoms by velocity Verlet, with a varying time step. The slab was relaxed in r²SCAN, to forces of 0.04 eV/Å, and starts at rest, with no thermal or zero-point motion. The F arrives as a neutral atom with 5 eV far from the surface, and stands for an ion that has been neutralised on its way in. It starts spin-polarised, and the total spin is free to change. The atoms at the slab's back are on weak springs, with friction and a mass of at least 16 daltons, so that they take up the shock as a deep solid would. Atoms over 4.6 Å to the side of the first contact have a weaker friction, which takes up what would have spread sideways, unless the projectile has touched them or they're off their sites. Spin-polarised states are tried as atoms come loose. They're also tried every 70 steps while a bond is broken. If a trial's state is lower, and the atom or group that gains the moment is loose, that gets the difference back as motion, having been pulled back by too high a state. Otherwise the difference is lost. Whatever comes clear of the slab is taken out of the cell, and its energy is corrected for the rest of its way by calculating it and the slab apart. The run ends 60 fs after the last atom had 1 eV or was on its way out, or at a limit of time or steps. It goes on for up to 510 fs after the hardest collision while a halogen, or a projectile heavier than He, is driven in and most of the energy is potential, since it may then rebound. If a bond has changed, an atom other than H is over 2 Å from its place, or the slab has gained or lost an atom, it's then relaxed with its back held, which is a sudden quench.", "surface": "The slab was cut from the bulk crystal, with 3 trilayers, of which the lowest is held. Some of the top layer's O were each exchanged for two F, at places that were sought with the learned potential PET-MAD and ranked in r²SCAN+rVV10. That layer is an oxyfluoride, with about a quarter of the F below the surface. Its back has the same ending, which is held too. The cell is Hf₃₆O₄₈F₄₈, over 131 Å², and 10.8 Å thick. Here only 45 atoms count as its back, and the rest are free.", "known_errors": "This is one trajectory, and no yield or mean. The first collision changes smoothly with the aim and the energy, but what leaves and what damage stays can change wholly with a shift of a few tenths of an Å, as a real surface's vibrations would bring. The surface is undamaged, where one under a plasma is soon disordered. The electrons stay in their ground state, so an ion's neutralisation energy and any heating of the electrons are left out. Along the part of its path that lies no more than 1 Å outside the slab, Lindhard and Scharff's formula puts the projectile's loss to them at 0.7 eV (13% of its energy), which is only a rough guide for so slow an atom, and ignores the slab's gap, which should lessen it. The usual cells' sizes and frictions were tested with the learned potential NEP89 and a ZBL repulsion, on 780 impacts of Ar at 25 to 75 eV on 13 surfaces, against cells of about 800 to 1,500 atoms, which for the amorphous ones were wider but no deeper. The projectile's fate was the same in 97%, and the energy that it kept differed by a mean 0.4% of the impact's. Where either cell lost an atom off its top, both lost as many in about 70%. The counts of broken bonds differed by 28% of their mean. This sort of impact hasn't been checked against measurements.", "doubts": ["Some of these results are doubtful; see the notes after them."], "depths": "Depths count down from the host's top, which is the highest atom of its own elements in the slab at rest, outside any loose molecule, and are negative above that. Bonds are judged by distance.", "first_atoms_near_the_line_of_flight_in_r²SCAN": [{"atom": "F", "depth_Å": -0.96, "off_the_line_by_Å": 1.14, "bonded_to": "2 Hf", "its_shortest_bond_Å": 2.0, "Bader_charge_e": -0.71}, {"atom": "Hf", "depth_Å": 0.48, "off_the_line_by_Å": 1.3, "bonded_to": "3 O and 4 F", "its_shortest_bond_Å": 1.96, "Bader_charge_e": 2.69}, {"atom": "O", "depth_Å": 0.09, "off_the_line_by_Å": 1.92, "bonded_to": "3 Hf", "its_shortest_bond_Å": 1.96, "Bader_charge_e": -1.25}, {"atom": "F", "depth_Å": 1.08, "off_the_line_by_Å": 0.93, "bonded_to": "3 Hf", "its_shortest_bond_Å": 2.13, "Bader_charge_e": -0.78}], "outcome_in_r²SCAN": "The F stays, and once relaxed lies 1.1 Å above the host's top, bonded to 2 Hf (2.09 to 2.12 Å). Nothing leaves within 238 fs. Once relaxed, the slab's remaining atoms are within 0.9 Å of their places, and no bond between them is broken or new.", "the_trajectory_in_r²SCAN": {"fs": 238, "steps": 99, "the_projectile's_greatest_depth_Å": -0.58, "its_closest_approaches_Å": {"F": 1.58, "Hf": 1.82, "O": 1.73}, "greatest_kinetic_energy_of_one_of_the_slab's_atoms_eV": {"O": {"in_the_trajectory": 1.41, "from_a_head-on_collision_of_two_free_atoms": 4.96}, "Hf": {"in_the_trajectory": 0.24, "from_a_head-on_collision_of_two_free_atoms": 1.74}, "F": {"in_the_trajectory": 1.37, "from_a_head-on_collision_of_two_free_atoms": 5.0}}, "where_the_energy_is_at_the_end_eV": {"the_motion_of_all_that_left": 0.0, "the_motion_of_all_that_stayed": 2.67, "potential_energy": 1.59, "taken_up_by_friction": 1.01, "lost_by_the_total's_error": -0.29}, "some_steps": {"columns": ["fs", "the projectile's depth, Å", "its kinetic energy, eV", "its nearest atom, Å", "the slab's kinetic energy, eV", "the potential energy, eV"], "rows": [[1.3, -3.54, 5.03, "F 2.82", 0.0, -0.03], [10.1, -2.91, 5.06, "F 2.26", 0.0, -0.08], [18.9, -2.28, 4.62, "F 1.75", 0.02, 0.34], [25.9, -1.84, 3.28, "F 1.58", 0.53, 1.18], [29.1, -1.68, 3.01, "F 1.64", 1.04, 0.93], [40.8, -1.15, 2.49, "F 2.03", 1.21, 1.31], [58.3, -0.61, 0.34, "O 1.75", 2.74, 1.94], [100.3, -0.82, 0.1, "Hf 2.05", 2.25, 2.66], [139.3, -0.61, 0.16, "Hf 1.82", 2.26, 2.45], [169.3, -1.13, 0.16, "F 2.20", 2.76, 1.81], [211.3, -1.25, 0.04, "Hf 2.09", 2.67, 1.71]]}}, "the_hardest_collision": {"about": "The step with the greatest force on the projectile, before anything had left. Its potential energy counts from the slab at rest and the projectile far away, and is a single point in each method on r²SCAN's structures.", "fs": 25.9, "depth_Å": -1.84, "nearest_atom": "F", "distance_Å": 1.58, "r²SCAN_force_eV_per_Å": 6.8, "the_projectile's_kinetic_energy_eV": 3.28, "potential_energy_eV": {"r²SCAN": 1.18, "r²SCAN+rVV10": 1.08, "PBEsol": 0.8, "RPBE": 1.47}, "the_methods'_spread": "0.67 eV, which is 13% of the impact's energy"}, "afterwards": {"about": "The slab was relaxed in r²SCAN to forces of 0.06 eV/Å, which can leave a few tenths of an eV of strain. The lasting energy is that of this slab over the untouched slab's and the free projectile's. The other methods' are single points on r²SCAN's structures.", "lasting_energy_eV (negative is downhill)": {"r²SCAN": -1.0, "r²SCAN+rVV10": -1.14, "PBEsol": -1.32, "RPBE": -0.6}, "methods_on_its_sign": "they agree", "net_moment_before_and_after_μB": [0.0, 1.0], "the_projectile's_place": "-0.64 0.94 1.08"}, "starting_structure": {"about": "36 atoms at and beneath the first contact, relaxed in r²SCAN. All places are in Cartesian Å, with x and y from the aim, and z from the host's top. The line of flight crosses x = y = 0 at z = 3.78.", "cell": [[11.87, 0.0, 0.0], [-4.945, 11.033, 0.0], [0.0, 0.0, 24.8]], "r²SCAN_gap_on_these_k-points_eV": 5.22, "atoms": ["F -0.35 3.53 1.78", "F -1.01 -3.82 1.78", "F 1.84 -3.21 1.19", "F -3.76 0.47 1.19", "F 0.22 -1.12 0.96", "F 2.80 -0.61 0.89", "F -2.80 3.07 0.89", "F 1.07 1.84 0.64", "F -2.29 -2.15 0.33", "F 3.97 1.53 0.33", "Hf -0.69 3.01 0.00", "Hf -1.35 -4.34 0.00", "O -1.52 1.18 -0.09", "Hf 1.99 -2.06 -0.30", "Hf -3.61 1.62 -0.29", "Hf -1.10 -0.69 -0.48", "F -0.04 -2.76 -0.73", "F 0.62 4.60 -0.72", "Hf 2.21 1.47 -0.98", "Hf -4.06 -2.20 -0.98", "F 0.90 -0.24 -1.08", "O -3.17 -0.35 -1.21", "O 3.09 3.33 -1.21", "O 2.43 -4.02 -1.21", "O 3.35 -0.26 -1.43", "O -2.25 3.42 -1.43", "O 0.46 2.26 -1.71", "O -1.10 -1.10 -2.42", "O 1.71 -2.06 -2.73", "O 2.50 1.56 -3.08", "Hf -2.79 -0.16 -3.35", "O -1.51 1.39 -3.54", "Hf 2.99 -0.50 -3.55", "Hf 0.44 2.02 -3.77", "Hf -0.03 -2.00 -3.97", "O 0.94 -0.04 -4.25"]}, "notes_on_the_results": {"doubts": ["The total energy rose by up to 0.29 eV (6% of the impact's energy)."]}, "run_times": ["r²SCAN relaxation in VASP (132 atoms): 1,731 s on 32 vCPUs (AMD EPYC).", "single points of a free atom or molecule in VASP, in several spin states (r²SCAN) (1 atoms): 80 s on 16 vCPUs (AMD EPYC).", "a leg of a r²SCAN trajectory in VASP, 3 runs (133 atoms): 1,832 to 7,388 s each on 32 vCPUs (AMD EPYC).", "single points in VASP (r²SCAN, r²SCAN+rVV10, PBEsol, RPBE), 3 runs (132 to 133 atoms): 383 to 1,141 s each on 32 vCPUs (AMD EPYC, Intel Xeon).", "single points of a free atom or molecule in VASP, in several spin states (r²SCAN, r²SCAN+rVV10, PBEsol, RPBE) (1 atoms): 267 s on 16 vCPUs (AMD EPYC).", "r²SCAN relaxation in VASP, after an impact (133 atoms): 5,287 s on 32 vCPUs (AMD EPYC).", "r²SCAN single point in VASP, with Bader's charges by critic2 (132 atoms): 262 s on 32 vCPUs (AMD EPYC)."]}